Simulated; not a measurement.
{"formula": "La5Pt2In4", "space_group": "Pbam", "property": "orbital make-up of the electronic states", "method": {"name": "r²SCAN, with Löwdin's projections of the states", "program": "our DFT code", "known_error": "In our tests on 61 crystals, our DFT code and VASP agreed within 0.05 eV on a centre and 1 point on a share nine times in ten, but another choice of orbitals often changes a share by 10 to 60% of itself, and typically moves a centre by 0.1 eV, or by 0.3 for an early metal's d and 0.7 for a metal's p."}, "notes": ["Our DFT code projects the states on free atoms' orbitals, made orthogonal by Löwdin's method, and our own script averages over energy, so counts and shares are approximate.", "A shell's centre is the mean energy of the middle 80% of its filled states, over all its element's atoms, and its marks are the means around their 10% and 90% points. Its count includes its share of the bonds, so a formally empty shell has one too.", "Energies are from the Fermi level, and states are counted down to −12 eV, or −17 for La 5d, In 5s and In 5p. A shell may have gaps between its marks, so its centre is a mean and needn't be a level. Weight in a distant band can pull a mark far out, and the centre too.", "Densities of states are of both spins, and are converged to about 5%, except beside narrow peaks and in dips. Those at the Fermi level are averaged over about 0.1 eV, so beside a steep edge they take in its tail.", "The rest of the states lies in shells that aren't named, such as most elements' outer s, or in no orbital, as between the atoms. Most metals' empty p shells aren't projected on, so their neighbours' counts and shares take in part of that weight.", "The d shell of La is wide enough to take in part of the neighbours' states, so its weight in the filled states and at the Fermi level can be too high.", "The f shell of La is empty in the free atom, so its count is mixed in from other states, and its weight in the filled states and at the Fermi level depends much on the projection.", "These states are calculated without spin–orbit coupling, which would split In 5p and Pt 5d."], "caution": "The crystal's structure or ground state is in some doubt; see the notes after the results.", "structure": {"cell": {"a": 8.397, "b": 18.866, "c": 3.881}, "sites": [["La", "2a", 0, 0, 0], ["La", "4g", 0.1193, 0.4155, 0], ["La", "4g", 0.2443, 0.2245, 0], ["Pt", "4h", 0.013, 0.3042, 0.5], ["In", "4h", 0.0603, 0.8512, 0.5], ["In", "4h", 0.2117, 0.572, 0.5]], "relaxed_in": "r²SCAN", "starting_structure": "a guess, made by putting other elements into another crystal's structure, and relaxing or resizing it with learned potentials"}, "values": {"filled_shells": {"La 5d": {"electrons_per_atom": 2.1, "centre_eV": -2.19, "lower_mark_eV": -5.2, "upper_mark_eV": -0.3}, "La 4f": {"electrons_per_atom": 0.2, "centre_eV": -1.7, "lower_mark_eV": -3.9, "upper_mark_eV": -0.2}, "Pt 5d": {"electrons_per_atom": 8.9, "centre_eV": -3.49, "lower_mark_eV": -4.1, "upper_mark_eV": -2.7}, "In 5s": {"electrons_per_atom": 1.2, "centre_eV": -5.43, "lower_mark_eV": -6.6, "upper_mark_eV": -2.7}, "In 5p": {"electrons_per_atom": 2.0, "centre_eV": -1.7, "lower_mark_eV": -4.4, "upper_mark_eV": -0.4}}, "states_at_the_fermi_level_per_eV_per_atom": 0.64, "mean_states_per_eV_per_atom_in_ranges_from_the_fermi_level": {"−1.5 to 0 eV": 0.7, "−0.3 to 0 eV": 0.62, "0 to 0.3 eV": 0.66, "0 to 1.5 eV": 0.83}, "shares_at_the_fermi_level_percent": {"La 5d": 57, "In 5p": 24, "La 4f": 7, "Pt 5d": 3, "In 5s": 2, "the rest": 8}, "states_at_the_fermi_level_per_eV_per_atom_of_its_element": {"La 5d": 0.79, "La 4f": 0.094, "Pt 5d": 0.11, "In 5s": 0.03, "In 5p": 0.42}}, "ground_state": {"method": "r²SCAN", "program": "our DFT code", "energy_above_hull_meV_per_atom": 0, "magnetic_order": "ferromagnetic", "kind_of_order_is_decided_in_this_method": false}, "notes_on_the_results": {"notes": ["Within 1.5 eV of the Fermi level the density of states, per eV and atom and averaged over about 0.1 eV, is highest (1.30) at the upper end of that range. Within 1.5 eV of the Fermi level it is lowest (0.56) at +0.40 eV.", "The remaining notes are on the crystal's structure and ground state.", "The magnetic order is undecided, since a rougher run with opposed spins, which are slight within the atomic spheres, ended near or below parallel spins and wasn't followed up. DFT often gives a metal weak moments that the real one lacks, so this one's may not be real."]}, "run_times": {"this_property": ["Our DFT code, r²SCAN single point with density of states (22 atoms, 135 k-points, 544-point k-mesh for the density of states, spin-polarised): 14 min on 16 vCPUs (AMD EPYC)."]}}